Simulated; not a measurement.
{"material": "Pm-3m AuZn(100) on Pmc2₁ ScAlN₂(010) [wurtzite (10-10)]", "family": "metals on semiconductors and insulators", "design": {"substrate": "ScAlN2", "film": "AuZn", "fit": 1}, "method": "One abrupt interface between two stoichiometric slabs in vacuum, at 0 K, with the film strained to the substrate. Indices are on the axes of each space group's standard setting. Each crystal was relaxed beforehand in r²SCAN+rVV10 in VASP. The learned potential PET-MAD ranked its faces and endings, and with D3 chose the arrangement, and but for magnetic metals and some other magnets set the film's thinning and inner displacements and each slab's far face, which DFT holds as they are. r²SCAN+rVV10 in our DFT code (PAW, 480 eV, dipole correction) relaxed up to 6 Å on each side of the interface, and the same atoms of each slab alone, for up to three pairs of endings. The values are those of the pair with the highest work of separation less the cost of its two cuts, which is the potential's less what the bare slabs gain in DFT. Band edges are those of the unstrained bulk crystals in HSE06, plus any spin–orbit shift from r²SCAN in VASP, lined up by the atoms' potentials in each slab's middle, and followed to the interface along any field there.", "check_against_measurements": {"summary": "The barriers were compared with published measurements on 249 pairs, whatever face was measured and with a pair's two barriers related by its measured gap, and were 0.45 eV off for electrons and 0.53 for holes (root mean square), with the largest misses on wide gaps. Their differences between two substrates under one metal beat predicting none, though for electrons only narrowly without the gaps of over 5 eV, but those between two metals on one substrate didn't: they were 0.44 eV off against 0.38, though 70% of those measured at 0.2 eV or more had the right sign. The works were compared with those of 62 pairs, mostly from liquid drops on ceramics or glass and then raised by 28% (the median by which the solid metals' calculated surface energies exceed their liquids' measured surface tensions), and were 0.76 J/m² too high on average, most of all on nitrides, SiC and diamond, and their differences were worse than predicting none (1.04 against 0.54 J/m²). The dipole is unchecked. Where two metals' barriers were calculated to differ by 0.65 eV or more, the measured difference was typically a third of that, so a ranking of metals is the calculation's, and may not hold in real contacts. The 25 electron barriers that were calculated at 0.6 eV or less, with 1.5 eV or more for holes, were 0.5 eV too low on average. About a fifth of the library was added after this comparison: most of its magnets, ordered alloys and semimetals, every crystal of over 24 atoms, and those with Pr, Nd or a noble gas. Eleven electron barriers with those metals, seven of them Cr's, were then 0.77 eV off, or 0.43 without Cr on BN, which was 2.2 eV too low. Three more were stopped unfinished.", "properties": {"electron barrier": {"bar": "missed, with an error in a change of substrate of 0.63 eV, against a bar of 0.40 and 1.31 for predicting no change", "least_change_taken_as_resolved": "0.65 eV"}, "hole barrier": {"bar": "missed, with an error in a change of substrate of 0.80 eV, against a bar of 0.40 and 1.71 for predicting no change", "least_change_taken_as_resolved": "0.8 eV"}}, "failed": {"a barrier's change between two metals on one substrate": "an error of 0.44 eV, against a bar of 0.40 and 0.38 for predicting no change", "work of separation": "an error in a change of 1.04 J/m², against a bar of 0.45 and 0.54 for predicting no change"}}, "known_limit": "Against measurements of liquid metals on crystals with a gap, this method's works of separation did worse than predicting no change. They are those of ideal, clean faces, and can be many times the measured ones, above all on diamond, SiC and nitrides.", "warnings": ["Under this face, ScAlN₂'s ordered cell has planes with unlike shares of Sc and Al, where a random alloy's are alike. So its bare levels and the values belong to this ordering and ending, and needn't be the alloy's.", "ScAlN₂ is a small ordered cell, which stands for a crystal whose mixed atoms are usually disordered. Its gap and band edges may differ from a random one's by a few tenths of an eV.", "Nothing tests how far the two crystals would react in time, or whether this interface could be grown. Other faces, endings or oxygen contents can give very different values."], "caution": "Some of these results are doubtful; see the notes after them.", "substrate": {"formula": "ScAlN2", "space_group": "Pmc2_1", "lattice_lengths_A": [3.322, 5.916, 4.934], "face": "(010)", "cells_in_the_ending": 1, "outer_planes_before_relaxing": "ScN, AlN at 1.0 Å, AlN at 2.8 Å", "on_the_relaxed_bare_face": "each element's outermost atom lies at a depth of 0.0 Å for Sc, 0.0 Å for N and 0.9 Å for Al", "hse06_gap_eV": 4.21, "r2scan_rvv10_gap_without_spin_orbit_coupling_eV": 3.37, "spin_orbit_coupling_included": false, "bare_ionisation_energy_eV": 4.51, "bare_electron_affinity_eV": 0.3}, "film": {"formula": "AuZn", "space_group": "Pm-3m", "lattice_lengths_A": [3.14, 3.14, 3.14], "face": "(100)", "cells_in_the_ending": 1, "outer_planes_before_relaxing": "Zn, Au at 1.6 Å", "on_the_relaxed_bare_face": "each element's outermost atom lies at a depth of 0.0 Å for Zn and 0.7 Å for Au", "note": "The lattice lengths are the unstrained crystal's, and the bare levels the strained film's.", "bare_work_function_eV": 4.46}, "fit": "10 cells of AuZn(100) on 6 of ScAlN₂(010), with [03-1] along [001], in 98.3 Å² and 272 atoms; the film is strained by +0.4% and −0.6% in the plane and +0.5% along its normal", "values": {"electron_barrier_eV": 1.75, "hole_barrier_eV": 2.46, "work_of_separation_J_per_m2": 2.21, "shortest_distance_across_A": 1.93, "interface_dipole_eV": 2.41}, "standard_errors": {}, "definitions": {"electron_barrier_eV": "The substrate's conduction edge less the Fermi level.", "hole_barrier_eV": "The Fermi level less the substrate's valence edge.", "work_of_separation_J_per_m2": "The energy to part the interface into two relaxed slabs, with the film still strained.", "shortest_distance_across_A": "The shortest distance between an atom of the substrate and one of the film.", "interface_dipole_eV": "How far joining raises the film's levels against the substrate's, from where a common vacuum level puts them."}, "search": ["the learned potential PET-MAD, with D3's dispersion, relaxed 32 placings of 2 pairs of endings, and has a work of separation of 2.29 J/m² for this one", "ScAlN₂ ends, before relaxing and in one cell of its face, in ScN, AlN at 1.0 Å, AlN at 2.8 Å", "AuZn ends, before relaxing and in one cell of its face, in Zn, Au at 1.6 Å", "ScAlN₂'s indices are on its ordered cell's axes, and its (010) is the (10-10) face of its parent wurtzite"], "other_endings": ["in the same DFT with AuZn ending in Au, Zn at 1.6 Å, which ranks 0.44 J/m² behind: electron barrier 2.33 eV, hole barrier 1.88 eV, dipole +2.28 eV and work of separation 1.88 J/m², with a bare work function of 4.92 eV for AuZn and Au–N nearest across (its joined cell's furthest atom, of Zn, moved 1.44 Å; less sure, for a rearranged joined cell and a slab that may have changed form)"], "bonding": "shortest distance across 1.93 Å (Zn–N, the film's atom first); contacts within 1.17 times their covalent radii and 0.7 Å of both atoms' shortest: Zn–N 6.1 per nm² at 1.93–2.03 Å, Zn–Sc 5.1 per nm² at 2.88–3.38 Å, Au–Sc 6.1 per nm² at 2.90–3.30 Å", "structure": {"cell_A": [[0.0, 9.868, 0.0], [-9.965, 0.0, 0.0], [0.0, 0.0, 48.0]], "symbols": "Sc N Al N N Al N Sc Sc N Al N N Al N Sc Sc N Al N N Al N Sc Sc N Al N N Al N Sc Sc N Al N N Al N Sc Sc N Al N N Al N Sc Sc N Al N N Al N Sc Sc N Al N N Al N Sc Sc N Al N N Al N Sc Sc N Al N N Al N Sc Sc N Al N N Al N Sc Sc N Al N N Al N Sc Sc N Al N N Al N Sc Sc N Al N N Al N Sc Sc N Al N N Al N Sc Sc N Al N N Al N Sc Sc N Al N N Al N Sc Sc N Al N N Al N Sc Sc N Al N N Al N Sc Sc N Al N N Al N Sc Sc N Al N N Al N Sc Sc N Al N N Al N Sc Sc N Al N N Al N Sc Sc N Al N N Al N Sc Au Zn Au Zn Au Zn Au Zn Au Zn Au Zn Au Zn Au Zn Au Zn Au Zn Au Zn Au Zn Au Zn Au Zn Au Zn Au Zn Au Zn Au Zn Au Zn Au Zn Au Zn Au Zn Au Zn Au Zn Au Zn Au Zn Au Zn Au Zn Au Zn Au Zn Au Zn Au Zn Au Zn Au Zn Au Zn Au Zn Au Zn Au Zn Au Zn Au Zn", "substrate_atoms": 192, "positions_from_the_learned_potential_A": [[-6.65, 9.84, 6.67], [-6.65, 2.86, 6.7], [-4.99, 2.43, 7.53], [-4.99, 0.51, 7.68], [-4.99, 2.97, 9.35], [-4.99, 4.84, 9.47], [-6.65, 0.31, 10.37], [-6.65, 2.47, 10.42], [-6.64, 0.0, 12.49], [-6.64, 2.77, 12.54], [-4.98, 2.38, 13.46], [-4.98, 0.5, 13.58], [-4.98, 2.96, 15.24], [-4.98, 4.84, 15.35], [-6.64, 0.31, 16.28], [-6.64, 2.47, 16.33], [-6.64, 0.0, 18.4], [-6.64, 2.77, 18.45], [-4.98, 2.38, 19.38], [-4.98, 0.5, 19.5], [-4.98, 2.96, 21.15], [-4.98, 4.84, 21.27], [-6.64, 0.31, 22.2], [-6.64, 2.47, 22.24], [-6.63, 0.01, 24.29], [-6.63, 2.78, 24.38], [-4.96, 2.38, 25.29], [-4.97, 0.5, 25.39], [-4.93, 2.96, 27.1], [-4.95, 4.85, 27.19], [-6.65, 0.41, 27.97], [-6.66, 2.54, 28.11], [-6.65, 4.9, 6.67], [-6.65, 7.8, 6.7], [-4.99, 7.37, 7.53], [-4.99, 5.45, 7.68], [-4.99, 7.9, 9.35], [-4.99, 9.78, 9.47], [-6.65, 5.24, 10.37], [-6.65, 7.41, 10.42], [-6.64, 4.94, 12.49], [-6.64, 7.71, 12.54], [-4.98, 7.31, 13.46], [-4.98, 5.43, 13.58], [-4.98, 7.9, 15.24], [-4.98, 9.78, 15.35], [-6.64, 5.24, 16.28], [-6.64, 7.4, 16.33], [-6.64, 4.94, 18.4], [-6.64, 7.71, 18.45], [-4.98, 7.31, 19.38], [-4.98, 5.43, 19.5], [-4.98, 7.9, 21.15], [-4.98, 9.78, 21.27], [-6.64, 5.24, 22.2], [-6.64, 7.4, 22.24], [-6.63, 4.94, 24.3], [-6.63, 7.71, 24.37], [-4.97, 7.32, 25.29], [-4.97, 5.44, 25.43], [-4.98, 7.91, 27.08], [-4.97, 9.81, 27.16], [-6.66, 5.21, 28.06], [-6.65, 7.34, 28.11], [-3.33, 9.84, 6.67], [-3.33, 2.86, 6.7], [-1.67, 2.43, 7.53], [-1.67, 0.51, 7.68], [-1.67, 2.97, 9.35], [-1.67, 4.84, 9.47], [-3.33, 0.31, 10.37], [-3.33, 2.47, 10.42], [-3.32, 0.0, 12.49], [-3.32, 2.77, 12.54], [-1.66, 2.38, 13.46], [-1.66, 0.5, 13.58], [-1.66, 2.96, 15.24], [-1.66, 4.84, 15.35], [-3.32, 0.31, 16.28], [-3.32, 2.47, 16.33], [-3.32, 0.0, 18.4], [-3.32, 2.77, 18.45], [-1.66, 2.38, 19.38], [-1.66, 0.5, 19.5], [-1.66, 2.96, 21.15], [-1.66, 4.84, 21.27], [-3.32, 0.31, 22.2], [-3.32, 2.47, 22.24], [-3.31, 0.0, 24.3], [-3.32, 2.79, 24.37], [-1.67, 2.39, 25.28], [-1.66, 0.51, 25.39], [-1.69, 2.97, 27.08], [-1.66, 4.86, 27.16], [-3.31, 0.34, 28.06], [-3.29, 2.5, 28.24], [-3.33, 4.9, 6.67], [-3.33, 7.8, 6.7], [-1.67, 7.37, 7.53], [-1.67, 5.45, 7.68], [-1.67, 7.9, 9.35], [-1.67, 9.78, 9.47], [-3.33, 5.24, 10.37], [-3.33, 7.41, 10.42], [-3.32, 4.94, 12.49], [-3.32, 7.71, 12.54], [-1.66, 7.31, 13.46], [-1.66, 5.43, 13.58], [-1.66, 7.9, 15.24], [-1.66, 9.78, 15.35], [-3.32, 5.24, 16.28], [-3.32, 7.4, 16.33], [-3.32, 4.94, 18.4], [-3.32, 7.71, 18.45], [-1.66, 7.31, 19.38], [-1.66, 5.43, 19.5], [-1.66, 7.9, 21.15], [-1.66, 9.78, 21.27], [-3.32, 5.24, 22.2], [-3.32, 7.4, 22.24], [-3.32, 4.94, 24.3], [-3.32, 7.71, 24.37], [-1.66, 7.31, 25.28], [-1.66, 5.43, 25.4], [-1.66, 7.9, 27.06], [-1.65, 9.79, 27.14], [-3.3, 5.32, 28.09], [-3.31, 7.49, 28.17], [-0.01, 9.84, 6.67], [-0.01, 2.86, 6.7], [-8.31, 2.43, 7.53], [-8.31, 0.51, 7.68], [-8.31, 2.97, 9.35], [-8.31, 4.84, 9.47], [-0.0, 0.31, 10.37], [-0.0, 2.47, 10.42], [0.0, 0.0, 12.49], [0.0, 2.77, 12.54], [-8.3, 2.38, 13.46], [-8.3, 0.5, 13.58], [-8.3, 2.96, 15.24], [-8.3, 4.84, 15.35], [0.0, 0.31, 16.28], [0.0, 2.47, 16.33], [0.0, 0.0, 18.4], [0.0, 2.77, 18.45], [-8.3, 2.38, 19.38], [-8.3, 0.5, 19.5], [-8.3, 2.96, 21.15], [-8.3, 4.84, 21.27], [0.0, 0.31, 22.2], [0.0, 2.47, 22.24], [-0.0, 0.0, 24.29], [-0.01, 2.78, 24.36], [-8.31, 2.38, 25.25], [-8.3, 0.5, 25.36], [-8.34, 2.96, 27.03], [-8.33, 4.84, 27.13], [-9.94, 0.28, 28.04], [-0.01, 2.42, 28.13], [-0.01, 4.9, 6.67], [-0.01, 7.8, 6.7], [-8.31, 7.37, 7.53], [-8.31, 5.45, 7.68], [-8.31, 7.9, 9.35], [-8.31, 9.78, 9.47], [-0.0, 5.24, 10.37], [-0.0, 7.41, 10.42], [0.0, 4.94, 12.49], [0.0, 7.71, 12.54], [-8.3, 7.31, 13.46], [-8.3, 5.43, 13.58], [-8.3, 7.9, 15.24], [-8.3, 9.78, 15.35], [0.0, 5.24, 16.28], [0.0, 7.4, 16.33], [0.0, 4.94, 18.4], [0.0, 7.71, 18.45], [-8.3, 7.31, 19.38], [-8.3, 5.43, 19.5], [-8.3, 7.9, 21.15], [-8.3, 9.78, 21.27], [0.0, 5.24, 22.2], [0.0, 7.4, 22.24], [-0.0, 4.93, 24.29], [-0.0, 7.71, 24.37], [-8.3, 7.31, 25.25], [-8.3, 5.43, 25.37], [-8.28, 7.89, 27.04], [-8.29, 9.78, 27.12], [-9.96, 5.3, 28.04], [-9.94, 7.46, 28.13], [-5.42, 6.81, 41.33], [-3.42, 5.82, 39.91], [-5.41, 6.81, 38.25], [-3.41, 5.82, 36.7], [-5.43, 6.77, 35.14], [-3.37, 5.96, 33.58], [-5.13, 5.57, 31.71], [-3.07, 5.27, 30.02], [-2.43, 7.79, 41.33], [-0.43, 6.81, 39.91], [-2.42, 7.8, 38.25], [-0.42, 6.81, 36.7], [-2.44, 7.83, 35.16], [-0.44, 6.9, 33.61], [-3.08, 7.72, 31.07], [-0.59, 7.32, 30.99], [-9.4, 8.78, 41.33], [-7.41, 7.79, 39.91], [-9.39, 8.78, 38.25], [-7.4, 7.8, 36.7], [-9.36, 8.81, 35.19], [-7.31, 7.66, 33.46], [-9.38, 9.18, 32.39], [-8.07, 7.84, 30.59], [-4.42, 3.85, 41.33], [-2.42, 2.86, 39.91], [-4.41, 3.85, 38.25], [-2.42, 2.86, 36.7], [-4.33, 3.91, 35.08], [-2.25, 2.8, 33.63], [-5.94, 2.53, 30.93], [-3.68, 3.39, 31.59], [-1.43, 4.83, 41.33], [-9.4, 3.85, 39.91], [-1.42, 4.84, 38.25], [-9.39, 3.85, 36.7], [-1.42, 4.86, 35.15], [-9.49, 3.83, 33.53], [-1.48, 4.96, 32.07], [-9.88, 4.91, 29.96], [-8.4, 5.82, 41.33], [-6.41, 4.83, 39.91], [-8.4, 5.82, 38.25], [-6.4, 4.84, 36.7], [-8.43, 5.84, 35.11], [-6.49, 4.68, 33.65], [-8.34, 5.63, 32.01], [-6.88, 4.84, 29.99], [-3.42, 0.89, 41.33], [-1.43, 9.77, 39.91], [-3.41, 0.89, 38.25], [-1.42, 9.77, 36.7], [-3.45, 0.89, 35.19], [-1.58, 9.75, 33.56], [-3.59, 0.86, 32.27], [-2.93, 0.15, 29.96], [-0.43, 1.87, 41.33], [-8.4, 0.89, 39.91], [-0.43, 1.87, 38.25], [-8.4, 0.89, 36.7], [-0.35, 1.79, 35.08], [-8.4, 1.57, 33.15], [-1.47, 2.33, 30.7], [-9.89, 0.23, 30.05], [-7.41, 2.86, 41.33], [-5.41, 1.87, 39.91], [-7.4, 2.86, 38.25], [-5.41, 1.88, 36.7], [-7.44, 2.85, 35.23], [-5.48, 2.05, 33.67], [-8.66, 2.69, 30.7], [-6.71, 0.18, 29.87], [-6.41, 9.77, 41.33], [-4.42, 8.78, 39.91], [-6.4, 9.77, 38.25], [-4.41, 8.78, 36.7], [-6.4, 9.73, 35.17], [-4.4, 8.51, 33.43], [-6.46, 0.01, 32.36], [-5.59, 7.93, 30.83]], "relaxed_positions_A": [[-6.65, 9.84, 6.67], [-6.65, 2.86, 6.7], [-4.99, 2.43, 7.53], [-4.99, 0.51, 7.68], [-4.99, 2.97, 9.35], [-4.99, 4.84, 9.47], [-6.65, 0.31, 10.37], [-6.65, 2.47, 10.42], [-6.64, 0.0, 12.49], [-6.64, 2.77, 12.54], [-4.98, 2.38, 13.46], [-4.98, 0.5, 13.58], [-4.98, 2.96, 15.24], [-4.98, 4.84, 15.35], [-6.64, 0.31, 16.28], [-6.64, 2.47, 16.33], [-6.64, 0.0, 18.4], [-6.64, 2.77, 18.45], [-4.98, 2.38, 19.38], [-4.98, 0.5, 19.5], [-4.98, 2.96, 21.15], [-4.98, 4.84, 21.27], [-6.64, 0.31, 22.2], [-6.64, 2.47, 22.24], [-6.62, 0.0, 24.31], [-6.62, 2.78, 24.37], [-4.96, 2.38, 25.32], [-4.96, 0.5, 25.4], [-4.92, 2.95, 27.12], [-4.95, 4.84, 27.21], [-6.64, 0.42, 27.98], [-6.66, 2.53, 28.14], [-6.65, 4.9, 6.67], [-6.65, 7.8, 6.7], [-4.99, 7.37, 7.53], [-4.99, 5.45, 7.68], [-4.99, 7.9, 9.35], [-4.99, 9.78, 9.47], [-6.65, 5.24, 10.37], [-6.65, 7.41, 10.42], [-6.64, 4.94, 12.49], [-6.64, 7.71, 12.54], [-4.98, 7.31, 13.46], [-4.98, 5.43, 13.58], [-4.98, 7.9, 15.24], [-4.98, 9.78, 15.35], [-6.64, 5.24, 16.28], [-6.64, 7.4, 16.33], [-6.64, 4.94, 18.4], [-6.64, 7.71, 18.45], [-4.98, 7.31, 19.38], [-4.98, 5.43, 19.5], [-4.98, 7.9, 21.15], [-4.98, 9.78, 21.27], [-6.64, 5.24, 22.2], [-6.64, 7.4, 22.24], [-6.62, 4.93, 24.31], [-6.62, 7.71, 24.36], [-4.97, 7.31, 25.3], [-4.97, 5.42, 25.43], [-4.98, 7.9, 27.09], [-4.97, 9.8, 27.18], [-6.66, 5.21, 28.05], [-6.65, 7.33, 28.14], [-3.33, 9.84, 6.67], [-3.33, 2.86, 6.7], [-1.67, 2.43, 7.53], [-1.67, 0.51, 7.68], [-1.67, 2.97, 9.35], [-1.67, 4.84, 9.47], [-3.33, 0.31, 10.37], [-3.33, 2.47, 10.42], [-3.32, 0.0, 12.49], [-3.32, 2.77, 12.54], [-1.66, 2.38, 13.46], [-1.66, 0.5, 13.58], [-1.66, 2.96, 15.24], [-1.66, 4.84, 15.35], [-3.32, 0.31, 16.28], [-3.32, 2.47, 16.33], [-3.32, 0.0, 18.4], [-3.32, 2.77, 18.45], [-1.66, 2.38, 19.38], [-1.66, 0.5, 19.5], [-1.66, 2.96, 21.15], [-1.66, 4.84, 21.27], [-3.32, 0.31, 22.2], [-3.32, 2.47, 22.24], [-3.31, -0.0, 24.31], [-3.32, 2.79, 24.36], [-1.67, 2.38, 25.29], [-1.65, 0.5, 25.38], [-1.69, 2.95, 27.09], [-1.65, 4.85, 27.17], [-3.29, 0.33, 28.06], [-3.29, 2.47, 28.27], [-3.33, 4.9, 6.67], [-3.33, 7.8, 6.7], [-1.67, 7.37, 7.53], [-1.67, 5.45, 7.68], [-1.67, 7.9, 9.35], [-1.67, 9.78, 9.47], [-3.33, 5.24, 10.37], [-3.33, 7.41, 10.42], [-3.32, 4.94, 12.49], [-3.32, 7.71, 12.54], [-1.66, 7.31, 13.46], [-1.66, 5.43, 13.58], [-1.66, 7.9, 15.24], [-1.66, 9.78, 15.35], [-3.32, 5.24, 16.28], [-3.32, 7.4, 16.33], [-3.32, 4.94, 18.4], [-3.32, 7.71, 18.45], [-1.66, 7.31, 19.38], [-1.66, 5.43, 19.5], [-1.66, 7.9, 21.15], [-1.66, 9.78, 21.27], [-3.32, 5.24, 22.2], [-3.32, 7.4, 22.24], [-3.32, 4.94, 24.31], [-3.32, 7.71, 24.37], [-1.66, 7.3, 25.29], [-1.66, 5.42, 25.4], [-1.65, 7.9, 27.06], [-1.64, 9.78, 27.14], [-3.29, 5.33, 28.07], [-3.31, 7.48, 28.17], [-0.01, 9.84, 6.67], [-0.01, 2.86, 6.7], [-8.31, 2.43, 7.53], [-8.31, 0.51, 7.68], [-8.31, 2.97, 9.35], [-8.31, 4.84, 9.47], [-0.0, 0.31, 10.37], [-0.0, 2.47, 10.42], [0.0, 0.0, 12.49], [0.0, 2.77, 12.54], [-8.3, 2.38, 13.46], [-8.3, 0.5, 13.58], [-8.3, 2.96, 15.24], [-8.3, 4.84, 15.35], [0.0, 0.31, 16.28], [0.0, 2.47, 16.33], [0.0, 0.0, 18.4], [0.0, 2.77, 18.45], [-8.3, 2.38, 19.38], [-8.3, 0.5, 19.5], [-8.3, 2.96, 21.15], [-8.3, 4.84, 21.27], [0.0, 0.31, 22.2], [0.0, 2.47, 22.24], [0.0, -0.0, 24.3], [-0.0, 2.78, 24.36], [-8.3, 2.37, 25.27], [-8.29, 0.49, 25.36], [-8.32, 2.95, 27.03], [-8.32, 4.83, 27.13], [-9.93, 0.3, 28.02], [0.0, 2.42, 28.14], [-0.01, 4.9, 6.67], [-0.01, 7.8, 6.7], [-8.31, 7.37, 7.53], [-8.31, 5.45, 7.68], [-8.31, 7.9, 9.35], [-8.31, 9.78, 9.47], [-0.0, 5.24, 10.37], [-0.0, 7.41, 10.42], [0.0, 4.94, 12.49], [0.0, 7.71, 12.54], [-8.3, 7.31, 13.46], [-8.3, 5.43, 13.58], [-8.3, 7.9, 15.24], [-8.3, 9.78, 15.35], [0.0, 5.24, 16.28], [0.0, 7.4, 16.33], [0.0, 4.94, 18.4], [0.0, 7.71, 18.45], [-8.3, 7.31, 19.38], [-8.3, 5.43, 19.5], [-8.3, 7.9, 21.15], [-8.3, 9.78, 21.27], [0.0, 5.24, 22.2], [0.0, 7.4, 22.24], [0.0, 4.93, 24.3], [0.0, 7.71, 24.36], [-8.29, 7.3, 25.26], [-8.3, 5.42, 25.37], [-8.27, 7.88, 27.03], [-8.28, 9.77, 27.13], [-9.96, 5.29, 28.03], [-9.93, 7.44, 28.13], [-5.44, 6.84, 41.36], [-3.44, 5.86, 39.95], [-5.43, 6.85, 38.28], [-3.43, 5.86, 36.74], [-5.45, 6.83, 35.19], [-3.39, 6.04, 33.55], [-5.13, 5.47, 31.63], [-3.04, 5.24, 30.0], [-2.45, 7.83, 41.36], [-0.45, 6.84, 39.95], [-2.44, 7.83, 38.28], [-0.44, 6.85, 36.74], [-2.43, 7.85, 35.22], [-0.48, 6.9, 33.61], [-3.21, 7.68, 31.07], [-0.69, 7.37, 31.02], [-9.42, 8.82, 41.36], [-7.43, 7.83, 39.95], [-9.41, 8.82, 38.28], [-7.42, 7.83, 36.74], [-9.39, 8.84, 35.23], [-7.34, 7.71, 33.51], [-9.36, 9.16, 32.43], [-8.19, 7.87, 30.52], [-4.44, 3.88, 41.36], [-2.44, 2.9, 39.95], [-4.43, 3.89, 38.28], [-2.44, 2.9, 36.74], [-4.29, 3.97, 35.04], [-2.22, 2.8, 33.62], [-5.98, 2.56, 30.96], [-3.67, 3.33, 31.52], [-1.45, 4.87, 41.36], [-9.42, 3.88, 39.95], [-1.44, 4.87, 38.28], [-9.41, 3.89, 36.74], [-1.43, 4.88, 35.16], [-9.45, 3.87, 33.52], [-1.49, 4.92, 32.06], [-9.87, 4.95, 29.97], [-8.42, 5.86, 41.36], [-6.43, 4.87, 39.95], [-8.42, 5.86, 38.28], [-6.42, 4.87, 36.74], [-8.45, 5.9, 35.13], [-6.47, 4.75, 33.7], [-8.3, 5.71, 32.01], [-6.97, 4.83, 29.98], [-3.44, 0.92, 41.36], [-1.45, 9.81, 39.95], [-3.43, 0.93, 38.28], [-1.44, 9.81, 36.74], [-3.48, 0.95, 35.22], [-1.55, 9.82, 33.63], [-3.58, 0.83, 32.26], [-2.82, 0.1, 29.98], [-0.45, 1.91, 41.36], [-8.42, 0.92, 39.95], [-0.45, 1.91, 38.28], [-8.42, 0.93, 36.74], [-0.35, 1.86, 35.15], [-8.43, 1.57, 33.2], [-1.46, 2.27, 30.71], [-9.87, 0.21, 30.05], [-7.43, 2.9, 41.36], [-5.43, 1.91, 39.95], [-7.42, 2.9, 38.28], [-5.43, 1.91, 36.74], [-7.44, 2.88, 35.25], [-5.47, 2.08, 33.7], [-8.68, 2.72, 30.73], [-6.76, 0.15, 29.89], [-6.43, 9.8, 41.36], [-4.44, 8.82, 39.95], [-6.42, 9.81, 38.28], [-4.43, 8.82, 36.74], [-6.45, 9.76, 35.2], [-4.37, 8.58, 33.52], [-6.44, 0.04, 32.38], [-5.74, 7.85, 30.94]], "largest_force_eV_per_A": 0.078}, "notes_on_the_results": {"warnings": ["The joined cell has rearranged, moving an atom of Au in AuZn by 2.3 Å, and another search could end elsewhere.", "Alone, the slab of AuZn has rearranged, moving an atom of Au by 1.8 Å. Its bare levels are that slab's, and the work is measured against it."]}, "run_times": ["structure search with the learned potential PET-MAD and D3 (272 atoms): 696 s on 16 vCPUs (AMD EPYC).", "r²SCAN+rVV10 potentials and edges of a bulk crystal in our DFT code (8 atoms): 4 s on 16 vCPUs (AMD EPYC).", "HSE06 band edges of a bulk crystal in our DFT code (8 atoms): 5 s on 16 vCPUs (AMD EPYC).", "r²SCAN+rVV10 relaxation of a slab in our DFT code, 5 runs (80 to 272 atoms): 120 to 1,149 s each on 16 vCPUs (AMD EPYC, Intel Xeon).", "r²SCAN+rVV10 single point of a slab in our DFT code, 2 runs (272 atoms): 508 to 653 s each on 60 vCPUs (AMD EPYC, Intel Xeon).", "r²SCAN+rVV10 single point of a slab in our DFT code, 3 runs (80 to 192 atoms): 194 to 310 s each on 16 vCPUs (Intel Xeon)."]}